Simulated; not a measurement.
{"material": "I4/mmm Th₂N₂Te(101) on Fm-3m Li₂S(111)", "family": "junctions of semiconductors and insulators", "design": {"substrate": "Li2S", "film": "Th2N2Te", "fit": 1}, "method": "One abrupt interface between two stoichiometric slabs in vacuum, at 0 K, with the film strained to the substrate. Indices are on the axes of each space group's standard setting. Each crystal was relaxed beforehand in r²SCAN+rVV10 in VASP. The learned potential PET-MAD ranked its faces and endings, and with D3 chose the arrangement, and but for magnetic metals and some other magnets set the film's thinning and inner displacements and each slab's far face, which DFT holds as they are. r²SCAN+rVV10 in our DFT code (PAW, 480 eV, dipole correction) relaxed up to 6 Å on each side of the interface, and the same atoms of each slab alone, for up to three pairs of endings. The values are those of the pair with the highest work of separation less the cost of its two cuts, which is the potential's less what the bare slabs gain in DFT. Band edges are those of the unstrained bulk crystals in HSE06, plus any spin–orbit shift from r²SCAN in VASP, lined up by the atoms' potentials in each slab's middle, and followed to the interface along any field there.", "check_against_measurements": {"summary": "The valence offsets were compared with published measurements on 103 pairs, whatever face was measured, and the conduction offsets on 40, many of them derived from measured gaps. They were 0.91 and 0.93 eV off (root mean square). Half of the valence offsets were within 0.38 eV, but 19 missed by over 1 eV, and the worst by 3.9 eV. Sorted afterwards, those with a face that is said to be made neutral by a partly filled plane, or with a warning of a field, did no better than predicting no change, and those with a gap of over 6 eV were about 1.2 eV off. The work and the dipole are unchecked. About a fifth of the library was added after this comparison: most of its magnets, ordered alloys and semimetals, every crystal of over 24 atoms, and those with Pr, Nd or a noble gas.", "properties": {"valence offset": {"bar": "missed, with a mean error in a change of 0.92 eV, against a bar of 0.35 and 1.76 for predicting no change", "least_change_taken_as_resolved": "0.95 eV"}, "conduction offset": {"bar": "missed, with a mean error in a change of 0.70 eV, against a bar of 0.35 and 1.42 for predicting no change", "least_change_taken_as_resolved": "0.95 eV"}}}, "known_limit": "Our DFT code often warns that a k-mesh, which is shifted off Γ, lacks the crystal's symmetry. For 107 bulk crystals with that warning, the HSE06 gaps were within 0.1 eV of VASP's. Its effect on the slabs is untested.", "warnings": ["Nothing tests how far the two crystals would react in time, or whether this interface could be grown. Other faces, endings or oxygen contents can give very different values."], "caution": "Some of these results are doubtful; see the notes after them.", "substrate": {"formula": "Li2S", "space_group": "Fm-3m", "lattice_lengths_A": [5.66, 5.66, 5.66], "face": "(111)", "cells_in_the_ending": 1, "outer_planes_before_relaxing": "Li, S at 0.8 Å, Li at 1.6 Å", "on_the_relaxed_bare_face": "each element's outermost atom lies at a depth of 0.0 Å for Li and 0.7 Å for S", "hse06_gap_eV": 4.32, "r2scan_rvv10_gap_without_spin_orbit_coupling_eV": 3.8, "spin_orbit_coupling_included": false, "bare_ionisation_energy_eV": 5.18, "bare_electron_affinity_eV": 0.86}, "film": {"formula": "Th2N2Te", "space_group": "I4/mmm", "lattice_lengths_A": [4.096, 4.096, 13.086], "face": "(101)", "cells_in_the_ending": 1, "outer_planes_before_relaxing": "Th, N at 0.3 Å, Te at 1.3 Å, N at 2.3 Å", "on_the_relaxed_bare_face": "each element's outermost atom lies at a depth of 0.0 Å for Th, 0.1 Å for N and 1.2 Å for Te", "note": "The lattice lengths are the unstrained crystal's, and the bare levels the strained film's.", "hse06_gap_eV": 2.05, "r2scan_rvv10_gap_without_spin_orbit_coupling_eV": 1.98, "spin_orbit_coupling_included": true, "bare_ionisation_energy_eV": 3.14, "bare_electron_affinity_eV": 1.09}, "fit": "2 cells of Th₂N₂Te(101) on 4 of Li₂S(111), with [010] along [10-1], in 55.5 Å² and 122 atoms; the film is strained by +1.1% and −2.3% in the plane and +0.9% along its normal", "values": {"valence_offset_eV": 1.98, "conduction_offset_eV": -0.3, "work_of_separation_J_per_m2": 1.06, "shortest_distance_across_A": 1.91, "interface_dipole_eV": -0.06, "alignment": "straddling (type I), with the lower conduction edge in Th₂N₂Te and the higher valence edge in Th₂N₂Te"}, "standard_errors": {}, "definitions": {"valence_offset_eV": "The film's valence edge less the substrate's.", "conduction_offset_eV": "The film's conduction edge less the substrate's.", "work_of_separation_J_per_m2": "The energy to part the interface into two relaxed slabs, with the film still strained.", "shortest_distance_across_A": "The shortest distance between an atom of the substrate and one of the film.", "interface_dipole_eV": "How far joining raises the film's levels against the substrate's, from where a common vacuum level puts them."}, "search": ["the learned potential PET-MAD, with D3's dispersion, relaxed 32 placings, and has a work of separation of 1.21 J/m² for this one", "Li₂S ends, before relaxing and in one cell of its face, in Li, S at 0.8 Å, Li at 1.6 Å", "Th₂N₂Te ends, before relaxing and in one cell of its face, in Th, N at 0.3 Å, Te at 1.3 Å, N at 2.3 Å"], "other_endings": [], "bonding": "shortest distance across 1.91 Å (N–Li, the film's atom first); contacts within 1.17 times their covalent radii and 0.7 Å of both atoms' shortest: N–Li 3.6 per nm² at 1.91 Å, Te–Li 3.6 per nm² at 2.95–2.96 Å, Th–S 7.2 per nm² at 3.01–3.18 Å, Th–Li 7.2 per nm² at 3.48 Å", "structure": {"cell_A": [[4.002, 0.0, 0.0], [0.0, 13.864, 0.0], [0.0, 0.0, 51.2]], "symbols": "Li S Li Li S Li Li S Li Li S Li Li S Li Li S Li Li S Li Li S Li Li S Li Li S Li Li S Li Li S Li Li S Li Li S Li Li S Li Li S Li Li S Li Li S Li Li S Li Li S Li Li S Li Li S Li Li S Li Li S Li Th N Te N Th Th N Te N Th Th N Te N Th Th N Te N Th Th N Te N Th Th N Te N Th Th N Te N Th Th N Te N Th Th N Te N Th Th N Te N Th", "substrate_atoms": 72, "positions_from_the_learned_potential_A": [[0.0, 0.0, 6.87], [2.0, 1.16, 7.53], [0.0, 2.31, 8.37], [2.0, 1.15, 9.98], [0.0, 2.31, 10.81], [4.0, -0.0, 11.61], [0.0, 2.31, 13.24], [4.0, -0.0, 14.06], [2.0, 1.16, 14.88], [4.0, -0.0, 16.51], [2.0, 1.16, 17.33], [0.0, 2.31, 18.15], [2.0, 1.16, 19.78], [3.91, 2.32, 20.59], [3.88, 0.02, 21.43], [3.62, 2.39, 22.96], [3.54, 0.12, 23.87], [1.46, 1.2, 24.58], [2.0, 3.47, 6.87], [0.0, 4.62, 7.53], [2.0, 5.78, 8.37], [0.0, 4.62, 9.98], [2.0, 5.78, 10.81], [2.0, 3.47, 11.61], [2.0, 5.78, 13.24], [2.0, 3.47, 14.06], [4.0, 4.62, 14.88], [2.0, 3.47, 16.51], [0.0, 4.62, 17.33], [2.0, 5.78, 18.15], [0.0, 4.62, 19.78], [2.07, 5.78, 20.63], [1.82, 3.48, 21.4], [2.26, 5.65, 23.05], [1.52, 3.47, 23.92], [3.26, 2.93, 25.52], [0.0, 6.93, 6.87], [2.0, 8.09, 7.53], [0.0, 9.24, 8.37], [2.0, 8.09, 9.98], [0.0, 9.24, 10.81], [4.0, 6.93, 11.61], [0.0, 9.24, 13.24], [4.0, 6.93, 14.06], [2.0, 8.09, 14.88], [4.0, 6.93, 16.51], [2.0, 8.09, 17.33], [0.0, 9.24, 18.15], [2.0, 8.09, 19.78], [0.09, 9.25, 20.59], [0.12, 6.96, 21.43], [0.37, 9.33, 22.96], [0.46, 7.05, 23.87], [2.54, 8.12, 24.57], [2.0, 10.4, 6.87], [0.0, 11.55, 7.53], [2.0, 12.71, 8.37], [0.0, 11.55, 9.98], [2.0, 12.71, 10.81], [2.0, 10.4, 11.61], [2.0, 12.71, 13.24], [2.0, 10.4, 14.06], [4.0, 11.55, 14.88], [2.0, 10.4, 16.51], [0.0, 11.55, 17.33], [2.0, 12.71, 18.15], [0.0, 11.55, 19.78], [1.93, 12.71, 20.63], [2.17, 10.41, 21.4], [1.74, 12.59, 23.04], [2.47, 10.4, 23.92], [0.75, 9.85, 25.53], [1.0, 1.4, 44.33], [3.0, 2.4, 44.26], [1.01, 5.86, 43.23], [1.0, 2.11, 42.28], [3.0, 3.27, 42.04], [2.99, 7.4, 40.57], [3.0, 1.65, 40.3], [1.0, 4.82, 39.32], [3.0, 7.95, 38.35], [3.0, 2.12, 37.99], [3.0, 6.27, 36.72], [1.0, 7.38, 36.36], [1.0, 3.59, 35.38], [3.0, 6.72, 34.4], [1.0, 7.82, 34.04], [3.0, 5.04, 32.78], [1.0, 6.14, 32.41], [1.0, 2.35, 31.43], [3.02, 5.52, 30.5], [1.02, 6.64, 30.14], [3.05, 3.84, 28.84], [1.05, 4.96, 28.55], [1.07, 1.18, 27.5], [3.09, 4.47, 26.61], [1.05, 5.49, 26.3], [3.0, 8.33, 44.33], [1.0, 9.33, 44.26], [3.01, 12.79, 43.23], [3.0, 9.04, 42.28], [1.0, 10.2, 42.04], [0.99, 0.47, 40.57], [1.0, 8.58, 40.3], [3.0, 11.75, 39.32], [1.0, 1.02, 38.35], [1.0, 9.06, 37.99], [1.0, 13.2, 36.72], [3.0, 0.45, 36.36], [3.0, 10.52, 35.38], [1.0, 13.65, 34.4], [3.0, 0.89, 34.04], [1.0, 11.97, 32.78], [3.0, 13.08, 32.41], [3.0, 9.28, 31.43], [0.98, 12.45, 30.5], [2.97, 13.58, 30.14], [0.95, 10.77, 28.85], [2.95, 11.89, 28.56], [2.95, 8.11, 27.5], [0.92, 11.4, 26.62], [2.95, 12.42, 26.3]], "relaxed_positions_A": [[0.0, 0.0, 6.87], [2.0, 1.16, 7.53], [0.0, 2.31, 8.37], [2.0, 1.15, 9.98], [0.0, 2.31, 10.81], [4.0, 0.0, 11.61], [0.0, 2.31, 13.24], [4.0, 0.0, 14.06], [2.0, 1.16, 14.88], [4.0, 0.0, 16.51], [2.0, 1.16, 17.33], [0.0, 2.31, 18.15], [2.0, 1.16, 19.78], [3.92, 2.32, 20.59], [3.89, 0.02, 21.44], [3.66, 2.4, 23.0], [3.6, 0.09, 23.87], [1.51, 1.18, 24.6], [2.0, 3.47, 6.87], [0.0, 4.62, 7.53], [2.0, 5.78, 8.37], [0.0, 4.62, 9.98], [2.0, 5.78, 10.81], [2.0, 3.47, 11.61], [2.0, 5.78, 13.24], [2.0, 3.47, 14.06], [4.0, 4.62, 14.88], [2.0, 3.47, 16.51], [0.0, 4.62, 17.33], [2.0, 5.78, 18.15], [0.0, 4.62, 19.78], [2.06, 5.77, 20.62], [1.84, 3.47, 21.43], [2.26, 5.65, 23.08], [1.59, 3.45, 23.93], [3.27, 2.87, 25.64], [0.0, 6.93, 6.87], [2.0, 8.09, 7.53], [0.0, 9.24, 8.37], [2.0, 8.09, 9.98], [0.0, 9.24, 10.81], [4.0, 6.93, 11.61], [0.0, 9.24, 13.24], [4.0, 6.93, 14.06], [2.0, 8.09, 14.88], [4.0, 6.93, 16.51], [2.0, 8.09, 17.33], [0.0, 9.24, 18.15], [2.0, 8.09, 19.78], [0.09, 9.25, 20.59], [0.11, 6.95, 21.44], [0.34, 9.34, 23.0], [0.4, 7.03, 23.87], [2.49, 8.11, 24.6], [2.0, 10.4, 6.87], [0.0, 11.55, 7.53], [2.0, 12.71, 8.37], [0.0, 11.55, 9.98], [2.0, 12.71, 10.81], [2.0, 10.4, 11.61], [2.0, 12.71, 13.24], [2.0, 10.4, 14.06], [4.0, 11.55, 14.88], [2.0, 10.4, 16.51], [0.0, 11.55, 17.33], [2.0, 12.71, 18.15], [0.0, 11.55, 19.78], [1.94, 12.7, 20.62], [2.17, 10.4, 21.43], [1.74, 12.58, 23.08], [2.41, 10.39, 23.93], [0.74, 9.8, 25.64], [1.0, 1.47, 44.42], [3.0, 2.47, 44.34], [1.01, 5.93, 43.31], [1.0, 2.18, 42.36], [3.0, 3.34, 42.12], [3.0, 7.47, 40.65], [3.0, 1.72, 40.38], [1.0, 4.89, 39.4], [3.0, 8.02, 38.43], [3.0, 2.19, 38.07], [3.0, 6.34, 36.8], [1.0, 7.45, 36.44], [1.0, 3.66, 35.46], [3.0, 6.79, 34.49], [1.0, 7.89, 34.13], [3.0, 5.11, 32.86], [1.0, 6.22, 32.5], [1.0, 2.42, 31.51], [3.03, 5.57, 30.56], [1.03, 6.69, 30.2], [3.06, 3.86, 28.93], [1.06, 4.99, 28.61], [1.08, 1.19, 27.53], [3.11, 4.46, 26.69], [1.08, 5.45, 26.35], [3.0, 8.4, 44.42], [1.0, 9.4, 44.34], [3.01, 12.86, 43.31], [3.0, 9.12, 42.36], [1.0, 10.27, 42.12], [1.0, 0.54, 40.65], [1.0, 8.65, 40.38], [3.0, 11.83, 39.4], [1.0, 1.09, 38.43], [1.0, 9.13, 38.07], [1.0, 13.27, 36.8], [3.0, 0.52, 36.44], [3.0, 10.59, 35.46], [1.0, 13.72, 34.49], [3.0, 0.96, 34.13], [1.0, 12.04, 32.86], [3.0, 13.15, 32.5], [3.0, 9.35, 31.51], [0.97, 12.5, 30.56], [2.97, 13.63, 30.2], [0.94, 10.79, 28.93], [2.94, 11.92, 28.61], [2.92, 8.12, 27.53], [0.89, 11.39, 26.69], [2.92, 12.39, 26.35]], "largest_force_eV_per_A": 0.079}, "notes_on_the_results": {"warnings": ["The joined cell has rearranged, moving an atom of Li in Li₂S by 2.1 Å, and another search could end elsewhere."]}, "run_times": ["structure search with the learned potential PET-MAD and D3 (122 atoms): 265 s on 16 vCPUs (AMD EPYC).", "r²SCAN+rVV10 potentials and edges of a bulk crystal in our DFT code, 2 runs (3 to 5 atoms): 4 to 6 s each on 16 vCPUs (AMD EPYC).", "HSE06 band edges of a bulk crystal in our DFT code, 2 runs (3 to 5 atoms): 5 to 9 s each on 16 vCPUs (AMD EPYC).", "r²SCAN+rVV10 relaxation of a slab in our DFT code, 3 runs (50 to 122 atoms): 20 to 287 s each on 16 vCPUs (AMD EPYC, Intel Xeon).", "r²SCAN+rVV10 single point of a slab in our DFT code, 3 runs (50 to 122 atoms): 17 to 210 s each on 16 vCPUs (AMD EPYC, Intel Xeon)."]}